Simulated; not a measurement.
{"title": "Diffusion of He through ZrSi₂, as an interstitial", "series": ["He in silicides, between the sites", "Light impurities in ZrSi₂, between the sites"], "method": "Plane-wave PAW DFT in VASP 6.6.1, in a neutral periodic cell of the ideal crystal, of fixed size, with no spin–orbit coupling. The supercells have no spin, though PBEsol tested the guest's main structures for a moment. The learned potentials PET-MAD-S 1.6 and PET-OMAD-S 1.0 proposed structures and shaped the optimiser's steps, and give none of the values. r²SCAN relaxed them with quicker settings: a coarse 2×2×2 k-mesh, a smearing of 0.2 eV, a cutoff of 400 eV, and softer PAW datasets, some with fewer semicore shells. Those also gave the guest's force constants, by central differences with the host held still. Its final energies are single points at 500 eV, with the recommended or harder datasets, on a 4×4×4 mesh in the coarse mesh's density (Harris's energy), extrapolated from a smearing of 0.1 eV to none. For those each structure was given any symmetry that it had within 0.1 Å, and stretched to those datasets' lattice, which was relaxed at 800 eV. r²SCAN+rVV10, PBEsol and RPBE gave single points at those structures on the coarse mesh, stretched to each one's own lattice (for r²SCAN+rVV10 only to first order, by the pressure), and take r²SCAN's correction for the mesh and its force constants. Each relaxed its own gases and elements.", "search": "Between them the potentials found 19 forms and tried 103 paths. r²SCAN's runs on those that could matter numbered 35 for single points, 1 for relaxations and 5 for searches for saddles. Each new saddle that converged was followed down to its ends. Twenty random cases were searched again, harder and from another seed but with the same potentials. They gave no path that was over 0.02 eV (1%) lower. The guest may push out a host atom that stays near, but the crystal has no other defect. In a real film, grain boundaries are often much faster than the lattice.", "definitions": "A migration barrier is the highest saddle of the lowest path found on which the guest can travel without end in those directions, over its lowest form. Directions are on the conventional cell's three axes. The diffusivity is a lone interstitial's, from harmonic transition-state theory for each hop found, summed over the crystal's network of them. It counts only the guest's own vibrations, and leaves out the host's, tunnelling, recrossing, expansion, melting and changes of phase. The theory fails where a barrier is under a few kT, and an error of 0.1 eV is 0.75 decades at 400 °C. The activation energy and D₀ are those of the tangent to ln D against 1/kT. The permeability is the interstitials' steady flux times a film's thickness, with 1 bar of each named gas on one side and no guest on the other. It assumes a dilute solution, surfaces in equilibrium with the gases, and that no compound of the guest forms, so under a reactive gas it's only a coefficient, to be scaled down to the guest's real activity. A relaxation volume is the defect's swelling of the crystal at a fixed shape: the rise in the cell's pressure times its volume, over the bulk modulus for an even scaling of the perfect crystal. A free crystal's can differ much where the crystal is anisotropic or its atoms shift under pressure, and a small one even in sign. The strain energy is roughly what the even swelling would release, and hasn't been taken off.", "known_errors": "We found no sound measurement for this sort of guest and host, so these values are unchecked. In tests, a still finer mesh moved barriers by up to 0.04 eV (3%) in eight cases, harder datasets at 600 eV by up to 0.01 eV (1%) in six, and a self-consistent density by as much in five. The fine mesh's own correction can be 0.2 eV (about 10%), so the path that the coarse one chose may not be quite the lowest. The cell's size wasn't tested. Relaxation volumes come from the coarse mesh, and were up to 12% off for five interstitials, and probably about 20% for copper's vacancy, though one doubtful test gave 50%. A hop that seemed to lie well under the highest had only one single point, which can miss its top.", "host": {"name": "ZrSi₂", "structure": "ZrSi₂ type (C49)", "space_group": "Cmcm (63)", "r²SCAN lattice constants, Å": [3.688, 14.867, 3.666], "r²SCAN bulk modulus, under a uniform stretch with no relaxation, GPa": 136, "supercell": "120 sites, about 14 Å or more from their images", "formation energy, eV per atom": {"r²SCAN": -0.66, "r²SCAN+rVV10": -0.68, "PBEsol": -0.76, "RPBE": -0.63}, "r²SCAN mean Bader charges, e": {"Zr": 1.41, "Si": -0.71}}, "traps": "In r²SCAN, the Si vacancy binds this guest by 1.80 eV. In r²SCAN, the Zr vacancy binds this guest by 2.32 eV. With vacancies in equilibrium, r²SCAN has at most about 10^-8 of the guests as interstitials at 400 °C. So a measured diffusivity would be that much lower, unless the guest moves faster with vacancies, which wasn't calculated. Such traps lower the effective diffusivity, but not the steady permeation by interstitials.", "values": {"migration barrier along [0 0 1], eV": {"static": {"r²SCAN": 1.18, "r²SCAN+rVV10": 1.18, "PBEsol": 1.26, "RPBE": 1.23}, "with zero-point energies": {"r²SCAN": 1.13, "r²SCAN+rVV10": 1.14, "PBEsol": 1.22, "RPBE": 1.19}}, "migration barrier within the (0 1 0) plane, eV": {"static": {"r²SCAN": 1.47, "r²SCAN+rVV10": 1.51, "PBEsol": 1.56, "RPBE": 1.44}, "with zero-point energies": {"r²SCAN": 1.41, "r²SCAN+rVV10": 1.46, "PBEsol": 1.5, "RPBE": 1.39}}, "migration barrier in all three dimensions, eV": {"static": {"r²SCAN": 1.89, "r²SCAN+rVV10": 1.93, "PBEsol": 1.95, "RPBE": 1.88}, "with zero-point energies": {"r²SCAN": 1.87, "r²SCAN+rVV10": 1.9, "PBEsol": 1.93, "RPBE": 1.85}}, "agreement": "r²SCAN, r²SCAN+rVV10, PBEsol and RPBE put the lowest static barrier from 1.18 to 1.26 eV, a spread of 7% of r²SCAN's value.", "diffusivity in the fastest direction": {"direction, in r²SCAN at 400 °C": "along [0 0 1]", "log₁₀ D, with D in m²/s": {"100 °C": {"r²SCAN": -21.9, "r²SCAN+rVV10": -22.0, "PBEsol": -23.1, "RPBE": -22.7}, "400 °C": {"r²SCAN": -14.9, "r²SCAN+rVV10": -14.9, "PBEsol": -15.6, "RPBE": -15.3}, "800 °C": {"r²SCAN": -11.4, "r²SCAN+rVV10": -11.5, "PBEsol": -11.9, "RPBE": -11.7}}, "activation energy at 400 °C, eV": {"r²SCAN": 1.2, "r²SCAN+rVV10": 1.21, "PBEsol": 1.27, "RPBE": 1.25}, "log₁₀ D₀ at 400 °C, with D₀ in m²/s": {"r²SCAN": -5.9, "r²SCAN+rVV10": -5.9, "PBEsol": -6.0, "RPBE": -6.0}}, "diffusivity in the slowest direction": {"direction, in r²SCAN at 400 °C": "along [0 1 0]", "log₁₀ D, with D in m²/s": {"100 °C": {"r²SCAN": -31.0, "r²SCAN+rVV10": -31.4, "PBEsol": -31.8, "RPBE": -30.8}, "400 °C": {"r²SCAN": -19.6, "r²SCAN+rVV10": -19.8, "PBEsol": -20.0, "RPBE": -19.5}, "800 °C": {"r²SCAN": -14.3, "r²SCAN+rVV10": -14.5, "PBEsol": -14.6, "RPBE": -14.2}}, "activation energy at 400 °C, eV": {"r²SCAN": 1.89, "r²SCAN+rVV10": 1.92, "PBEsol": 1.95, "RPBE": 1.88}, "log₁₀ D₀ at 400 °C, with D₀ in m²/s": {"r²SCAN": -5.4, "r²SCAN+rVV10": -5.4, "PBEsol": -5.4, "RPBE": -5.4}}, "log₁₀ of the permeability in the fastest direction, in atoms m⁻¹ s⁻¹": {"under He": {"100 °C": {"r²SCAN": -43.1, "r²SCAN+rVV10": -43.1, "PBEsol": -42.5, "RPBE": -44.1}, "400 °C": {"r²SCAN": -16.9, "r²SCAN+rVV10": -16.9, "PBEsol": -16.6, "RPBE": -17.5}, "800 °C": {"r²SCAN": -4.6, "r²SCAN+rVV10": -4.6, "PBEsol": -4.5, "RPBE": -5.0}}}}, "the lowest form, in r²SCAN": {"form": "The guest lies 1.96 Å from the nearest site, which is one of Si.", "guest's nearest atoms' distances, Å": {"Si": [2.16, 2.2, 2.2, 2.21, 2.21]}, "guest's Bader charge, e": -0.17, "guest's Bader volume, Å³": 4.2, "quanta of the guest's vibrations, meV": [80, 81, 88], "relaxation volume, Å³": 7.8, "strain energy of the fixed cell, eV": 0.01, "atoms around the guest (x y z from it, Å)": "Si 0.00 2.16 0.00; Si 0.00 -1.03 -1.94; Si 0.00 -1.03 1.94; Si 1.95 -1.04 0.00; Si -1.95 -1.04 0.00; Zr 1.85 1.15 -1.84; Zr 1.85 1.15 1.84; Zr -1.85 1.15 -1.84; Zr -1.85 1.15 1.84; Zr 0.00 -3.13 0.00"}, "the highest saddle for travel along [0 0 1], in r²SCAN": {"on a hop in which": "the guest moves 1.66 Å", "form": "The guest lies 1.82 Å from the nearest site, which is one of Zr.", "guest's nearest atoms' distances, Å": {"Zr": [1.97, 1.97], "Si": [2.31, 2.31, 2.31, 2.31]}, "guest's Bader charge, e": -0.15, "guest's Bader volume, Å³": 3.8, "quanta of the guest's vibrations across the path, meV": [75, 91], "relaxation volume, Å³": 9.8, "strain energy of the fixed cell, eV": 0.02, "atoms around the guest (x y z from it, Å)": "Zr 0.00 -1.73 -0.96; Zr 0.00 1.73 0.96; Si 1.94 -0.83 0.93; Si 1.94 0.83 -0.93; Si -1.94 -0.83 0.93; Si -1.94 0.83 -0.93; Zr 0.00 -1.59 2.72; Zr 0.00 1.59 -2.72; Si 1.84 -0.75 -2.73; Si 1.84 0.75 2.73; Si -1.84 -0.75 -2.73; Si -1.84 0.75 2.73"}, "the highest saddle for travel within the (0 1 0) plane, in r²SCAN": {"on a hop in which": "the guest moves 1.92 Å and an atom of Si moves 1.81 Å", "form": "The guest lies 1.27 Å from the nearest site, which is one of Si. Site with no atom of its own within 0.7 Å: Si (1.3 Å from the guest). An atom of Si (2.1 Å from the guest) lies off the sites, or shares one.", "guest's nearest atoms' distances, Å": {"Zr": [1.91], "Si": [2.1, 2.27]}, "guest's Bader charge, e": -0.12, "guest's Bader volume, Å³": 4.7, "quanta of the guest's vibrations across the path, meV": [57, 88], "relaxation volume, Å³": 12.6, "strain energy of the fixed cell, eV": 0.03, "atoms around the guest (x y z from it, Å)": "Zr 0.53 1.28 -1.31; Si 0.62 -1.41 1.43; Si -1.50 -1.02 -1.36; Si -1.29 2.08 0.64; Si 2.40 -0.94 -1.20; Zr 0.55 1.17 2.56; Si -1.42 -0.92 2.52; Si 2.34 1.95 0.63; Si 0.52 -0.96 -2.99; Si -3.14 -0.95 0.64; Zr -1.32 -3.10 0.64"}, "the highest saddle for travel in all three dimensions, in r²SCAN": {"on a hop in which": "the guest moves 3.34 Å", "form": "The guest lies 1.54 Å from the nearest site, which is one of Zr.", "guest's nearest atoms' distances, Å": {"Zr": [1.8], "Si": [2.13, 2.13]}, "guest's Bader charge, e": -0.17, "guest's Bader volume, Å³": 4.1, "quanta of the guest's vibrations across the path, meV": [87, 114], "relaxation volume, Å³": 12.7, "strain energy of the fixed cell, eV": 0.03, "atoms around the guest (x y z from it, Å)": "Zr 0.00 -0.73 1.64; Si 2.06 0.27 -0.47; Si -2.06 0.27 -0.47; Zr 0.00 -0.62 -2.33; Zr 0.00 2.60 -0.46; Si 0.00 -2.76 -0.39; Si 1.84 1.70 1.40; Si -1.84 1.70 1.40; Si 1.85 1.76 -2.27; Si -1.85 1.76 -2.27"}, "path": {"about": "These hops can be repeated without end, with any steps between forms that differ by under 0.35 Å, which are taken to have no barrier and aren't listed. Energies here are r²SCAN's with the quicker settings, which can be 0.1 eV or more off, over form A, which is the lowest. A form with no energy wasn't fully relaxed in DFT, and its shape may be a learned potential's. A is in none of these hops, so the barrier includes their forms' height over it, and reaching them from A may cost more.", "forms": {"A": {"energy, eV": 0.0, "form": "The guest lies 1.96 Å from the nearest site, which is one of Si.", "guest's nearest atoms' distances, Å": {"Si": [2.16, 2.2, 2.2, 2.21, 2.21]}}, "B": {"energy, eV": null, "form": "The guest lies 1.59 Å from the nearest site, which is one of Zr.", "guest's nearest atoms' distances, Å": {"Zr": [1.84], "Si": [2.23, 2.23]}}}, "hops": [{"from": "B", "to": "B", "in which": "the guest moves 1.66 Å", "top, eV": 1.17}]}, "run_times": ["a perfect crystal, relaxed in r²SCAN in VASP, 4 runs (2 to 6 atoms): 74 to 1,151 s each on 32 vCPUs (AMD EPYC, Intel Xeon).", "a perfect crystal, relaxed in PBEsol in VASP, 3 runs (2 to 6 atoms): 35 to 1,003 s each on 32 vCPUs (AMD EPYC).", "a perfect crystal, relaxed in RPBE in VASP, 3 runs (2 to 6 atoms): 33 to 723 s each on 32 vCPUs (AMD EPYC, Intel Xeon).", "a perfect crystal, relaxed in r²SCAN+rVV10 in VASP, 3 runs (2 to 6 atoms): 77 to 1,486 s each on 32 vCPUs (AMD EPYC).", "a reference gas, relaxed in r²SCAN in VASP, with its vibrations (1 atoms): 48 s on 16 vCPUs (AMD EPYC).", "a reference gas, relaxed in PBEsol in VASP, with its vibrations (1 atoms): 33 s on 16 vCPUs (AMD EPYC).", "a reference gas, relaxed in RPBE in VASP, with its vibrations (1 atoms): 43 s on 16 vCPUs (AMD EPYC).", "a reference gas, relaxed in r²SCAN+rVV10 in VASP, with its vibrations (1 atoms): 65 s on 16 vCPUs (AMD EPYC).", "single points in r²SCAN and r²SCAN+rVV10 in VASP, with Bader charges by critic2, and r²SCAN's levels on the fine mesh, 7 runs (120 to 121 atoms): 3,557 to 8,441 s each on 32 vCPUs (AMD EPYC, Intel Xeon).", "a PBEsol single point in VASP, on the coarse mesh, 7 runs (120 to 121 atoms): 592 to 1,159 s each on 16 vCPUs (AMD EPYC, Intel Xeon).", "a RPBE single point in VASP, on the coarse mesh, 7 runs (120 to 121 atoms): 662 to 1,136 s each on 16 vCPUs (AMD EPYC, Intel Xeon).", "a search for forms and paths with the learned potential PET-MAD-S 1.6, which only proposes structures (121 atoms): 730 s on 8 vCPUs (Intel Xeon).", "a search for forms and paths with the learned potential PET-OMAD-S 1.0, which only proposes structures (121 atoms): 913 s on 8 vCPUs (AMD EPYC).", "the choice of the next runs, with any further paths from the learned potential PET-MAD-S 1.6, 5 runs: 2 to 3 s each on 4 vCPUs (AMD EPYC, Intel Xeon).", "a r²SCAN single point in VASP, to screen a proposed structure, 35 runs (121 atoms): 685 to 1,418 s each on 16 vCPUs (AMD EPYC, Intel Xeon).", "a r²SCAN relaxation in VASP, with the guest's force constants (121 atoms): 2,497 s on 32 vCPUs (Intel Xeon).", "a r²SCAN search for a saddle in VASP, with the guest's force constants and a descent to its ends, 5 runs (121 atoms): 7,653 to 12,969 s each on 32 vCPUs (AMD EPYC, Intel Xeon).", "PBEsol single points in VASP, with and without spin, 2 runs (121 atoms): 1,741 to 2,233 s each on 16 vCPUs (AMD EPYC, Intel Xeon)."]}